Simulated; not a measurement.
{"subject": "Diffusion of Pt along the Σ3 (111)[1-10] symmetric tilt boundary of Cu (fcc)", "series": ["Solutes and the host's own atoms diffusing along the Σ3 (111)[1-10] symmetric tilt boundary of Cu (fcc), in which the moving element changes", "Diffusion of Pt along grain boundaries of Cu (fcc), in which the boundary changes", "Diffusion of Pt along the Σ3 (111)[1-10] symmetric tilt boundary of metals, in which the host changes"], "method": "Plane-wave PAW r²SCAN, at a cutoff of 570 eV, with no spin–orbit coupling, zero-point energy, tunnelling or entropy. The periodic cell has 144 sites and one defect, 8.8 Å from its images. Its size is fixed, as are the atoms at its second boundary, 12.4 Å away. The perfect crystal's cell has 108 sites, and meshes that are about as dense. A learned potential proposed the defect's forms and the hops between them, some of several atoms at once, within about 4.5 Å of the boundary. An optimiser of ours then relaxed on r²SCAN's forces the forms that might be lowest, and the forms and saddles of the lowest routes, aiming at 0.03 eV/Å, on 6 k-points and with a Gaussian smearing of 0.25 eV. Those runs had no spin. It passed by those of the host's hops that the potential, corrected by the case's DFT results, put about 0.3 eV or more under their route's top. Hops in which atoms pass from site to site in a ring round the cell were left out. Each relaxed hop was traced from end to end, in steps that move no atom by more than about 1 Å, so a short one may have no points but its ends and its top. No frequencies were calculated. Each energy is a single point on 35 k-points, with a search for lower electronic states, extrapolated from a smearing of 0.15 eV. There the program solves a few k-points and interpolates to the rest, and the search's trials take a coarser mesh. The other methods are such single points on r²SCAN's deciding structures, on 35 k-points, scaled to their own volume of Cu: PBEsol (360 eV, lengths × 0.9964) and RPBE (360 eV, lengths × 1.0269). Lengths, charges and moments are r²SCAN's. A route is a chain of hops that carries Pt on without end, at least partly along the named direction, and its migration barrier is its highest point over that defect's lowest form. A guest and its vacancy or extra atom travel together, within about half the cell's width, so routes on which they part are left out. Each activation energy counts from the lowest state in its own cell, so where the boundary binds the mover it can have a higher one than the crystal and still carry more. An activation energy adds the cost of forming that defect from the lowest state of Pt in the same cell, with the host's atoms taken from or given to the perfect crystal.", "known_errors": "In random cases without a gap, a second search, twice as hard and on another potential, changed the easiest direction's value by 0.03 eV on average (2% of the mean value), and by over 0.1 eV in 4 of 32, and the other direction's by 0.02 eV on average (1% of the mean value), and by over 0.1 eV in 3 of 32. In tests, mostly of metals' grain boundaries, a new search in a cell of about twice the area changed the easiest direction's value by 0.15 eV on average (8% of the mean value), and by over 0.1 eV in 7 of 12, and the other direction's by 0.13 eV on average (6% of the mean value), and by over 0.1 eV in 3 of 11. One ordered boundary or interface at 0 K isn't a real one, which is more disordered and has many routes.", "lab_check": "This sort missed its lab check, of activation energies in metals. Differences between guests in one metal were off by 0.41 eV, or 148% of their measured size. Differences between metals' self-diffusion were off by 0.50 eV, or 54% of their measured size. Most guests' measurements are of the triple product, which includes segregation, and were compared with the route's top over the guest in the perfect crystal. The median of three of our higher-energy boundaries stood for a polycrystal. Each was taken in its easiest direction, though a real polycrystal needs the harder ones too.", "clean_boundary": {"method": "r²SCAN", "crystal": "fcc", "sigma": 3, "disorientation_deg": 60.0, "energy_J_m2": 0.024, "excess_volume_A": -0.0, "work_of_separation_J_m2": 3.15, "roomiest_hole_radius_A": 1.79, "roomiest_hole_radius_in_the_bulk_A": 1.79, "repeat_in_coincidence_cells": 1, "found_by": "A search of 3,379 trials on interatomic potentials, ranked by the learned PET-MAD, varied the grains' slide, the boundary's number of atoms and its repeat, at the crystal's composition. r²SCAN relaxed the lowest candidates, and this is the lowest of those that ended soundly, or the simplest that ties with it."}, "in_the_perfect_crystal": [{"defect": "Pt on a site", "searched": {"PET-MAD": {"starts": 5, "forms": 1}, "r²SCAN": {"forms": 1}}, "forms": [{"form": "A", "Pt": {"neighbours_A": {"Cu": [2.57, 2.57, 2.57, 2.57, 2.57, 2.57, 2.57, 2.57, 2.57, 2.57, 2.57, 2.58]}, "next_atom_beyond_those_A": 3.58, "Voronoi_volume_A3": 12.1, "from_the_nearest_Cu_site_A": 0.0, "Bader_charge_e": -0.74}, "over_the_lowest_form_eV": {"r²SCAN": 0.0}}], "lowest_form_over_the_lowest_state_of_Pt_here_eV": {"r²SCAN": 0.0, "PBEsol": 0.0, "RPBE": 0.0}}, {"defect": "Pt in place of Cu, with one Cu vacancy", "searched": {"PET-MAD": {"starts": 20, "forms": 6, "paths": 8}, "r²SCAN": {"forms": 6, "paths": 1}}, "forms": [{"form": "A", "Pt": {"neighbours_A": {"Cu": [2.56, 2.56, 2.57, 2.57, 2.57, 2.57, 2.57, 2.57, 2.58, 2.58, 2.58, 2.58]}, "next_atom_beyond_those_A": 3.58, "Voronoi_volume_A3": 12.0, "from_the_nearest_Cu_site_A": 0.02, "Bader_charge_e": -0.75}, "emptiest_Cu_site_before_it_was_emptied": {"neighbours_A": {"Cu": [2.53, 2.53, 2.53, 2.53, 2.53, 2.53, 2.53, 2.53, 2.53, 2.53, 2.53, 2.53]}, "next_atom_beyond_those_A": 3.58, "Voronoi_volume_A3": 11.4}, "nearest_atom_to_that_site_now_A": 2.5, "Pt_to_that_A": 3.56, "over_the_lowest_form_eV": {"r²SCAN": 0.0}}, {"form": "B", "Pt": {"neighbours_A": {"Cu": [2.54, 2.54, 2.54, 2.54, 2.56, 2.57, 2.59, 2.59, 2.59, 2.59, 2.6]}, "next_atom_beyond_those_A": 3.51, "Voronoi_volume_A3": 13.0, "from_the_nearest_Cu_site_A": 0.06, "Bader_charge_e": -0.71}, "emptiest_Cu_site_before_it_was_emptied": {"neighbours_A": {"Cu": [2.53, 2.53, 2.53, 2.53, 2.53, 2.53, 2.53, 2.53, 2.53, 2.53, 2.53, 2.53]}, "next_atom_beyond_those_A": 3.58, "Voronoi_volume_A3": 11.4}, "nearest_atom_to_that_site_now_A": 2.46, "Pt_to_that_A": 2.46, "over_the_lowest_form_eV": {"r²SCAN": 0.0}}, {"form": "C", "Pt": {"neighbours_A": {"Cu": [2.57, 2.57, 2.57, 2.57, 2.58, 2.58, 2.58, 2.58, 2.58, 2.58, 2.58, 2.58]}, "next_atom_beyond_those_A": 3.58, "Voronoi_volume_A3": 12.1, "from_the_nearest_Cu_site_A": 0.01, "Bader_charge_e": -0.74}, "emptiest_Cu_site_before_it_was_emptied": {"neighbours_A": {"Cu": [2.53, 2.53, 2.53, 2.53, 2.53, 2.53, 2.53, 2.53, 2.53, 2.53, 2.53, 2.53]}, "next_atom_beyond_those_A": 3.58, "Voronoi_volume_A3": 11.4}, "nearest_atom_to_that_site_now_A": 2.48, "Pt_to_that_A": 6.68, "over_the_lowest_form_eV": {"r²SCAN": 0.02}}, {"form": "D", "Pt": {"neighbours_A": {"Cu": [2.57, 2.57, 2.57, 2.57, 2.58, 2.58, 2.58, 2.58, 2.58, 2.58, 2.58, 2.58]}, "next_atom_beyond_those_A": 3.57, "Voronoi_volume_A3": 12.1, "from_the_nearest_Cu_site_A": 0.01, "Bader_charge_e": -0.74}, "emptiest_Cu_site_before_it_was_emptied": {"neighbours_A": {"Cu": [2.53, 2.53, 2.53, 2.53, 2.53, 2.53, 2.53, 2.53, 2.53, 2.53, 2.53, 2.53]}, "next_atom_beyond_those_A": 3.58, "Voronoi_volume_A3": 11.4}, "nearest_atom_to_that_site_now_A": 2.49, "Pt_to_that_A": 5.65, "over_the_lowest_form_eV": {"r²SCAN": 0.04}}], "lowest_form_over_the_lowest_state_of_Pt_here_eV": {"r²SCAN": 1.12, "PBEsol": 1.22, "RPBE": 0.96}, "main_hops": [{"hop": 1, "between_forms": ["B", "B"], "atoms_that_move_A": [["Pt", 2.4]], "Pt_at_the_top": {"neighbours_A": {"Cu": [2.43, 2.43, 2.43, 2.43, 2.72, 2.72, 2.72, 2.72]}, "next_atom_beyond_those_A": 3.3, "Voronoi_volume_A3": 15.0, "Bader_charge_e": -0.6}, "top_over_its_two_ends_eV": {"r²SCAN": [1.19, 1.19]}, "top_over_the_lowest_form_eV": {"r²SCAN": 1.19}}], "lowest_route_in_any_direction": {"hops_in_a_repeat": 5, "repeat_A": 2.53, "highest_hop": 1, "migration_barrier_eV": {"r²SCAN": 1.19, "PBEsol": 1.21, "RPBE": 1.09}}}, {"defect": "Pt as an interstitial, or on a site beside an interstitial Cu atom", "not_calculated": "The learned potential put this defect's forms, and any routes that it found, over 1 eV above another's."}], "at_the_boundary": [{"defect": "Pt on a site", "searched": {"PET-MAD": {"starts": 15, "forms": 3}, "r²SCAN": {"forms": 3}}, "forms": [{"form": "A", "Pt": {"height_A": 4.12, "neighbours_A": {"Cu": [2.57, 2.57, 2.57, 2.57, 2.57, 2.57, 2.57, 2.58, 2.58, 2.58, 2.58, 2.58]}, "next_atom_beyond_those_A": 3.58, "Voronoi_volume_A3": 12.0, "from_the_nearest_Cu_site_A": 0.01, "Bader_charge_e": -0.74}, "over_the_lowest_form_eV": {"r²SCAN": 0.0}}], "lowest_form_over_the_lowest_state_of_Pt_here_eV": {"r²SCAN": 0.0, "PBEsol": 0.0, "RPBE": 0.0}}, {"defect": "Pt in place of Cu, with one Cu vacancy", "searched": {"PET-MAD": {"starts": 59, "forms": 27, "paths": 50}, "r²SCAN": {"forms": 24, "paths": 2, "further_tops_looked_at": 3}}, "forms": [{"form": "A", "Pt": {"height_A": 0.0, "neighbours_A": {"Cu": [2.54, 2.55, 2.55, 2.55, 2.57, 2.57, 2.59, 2.59, 2.59, 2.59, 2.6]}, "next_atom_beyond_those_A": 3.52, "Voronoi_volume_A3": 13.0, "from_the_nearest_Cu_site_A": 0.04, "Bader_charge_e": -0.71}, "emptiest_Cu_site_before_it_was_emptied": {"height_A": 0.0, "neighbours_A": {"Cu": [2.53, 2.53, 2.53, 2.53, 2.53, 2.53, 2.53, 2.53, 2.53, 2.53, 2.53, 2.53]}, "next_atom_beyond_those_A": 3.58, "Voronoi_volume_A3": 11.4}, "nearest_atom_to_that_site_now_A": 2.48, "Pt_to_that_A": 2.49, "over_the_lowest_form_eV": {"r²SCAN": 0.0}}, {"form": "B", "Pt": {"height_A": 0.06, "neighbours_A": {"Cu": [2.54, 2.54, 2.54, 2.55, 2.56, 2.57, 2.59, 2.59, 2.6, 2.6, 2.61]}, "next_atom_beyond_those_A": 3.5, "Voronoi_volume_A3": 13.0, "from_the_nearest_Cu_site_A": 0.07, "Bader_charge_e": -0.71}, "emptiest_Cu_site_before_it_was_emptied": {"height_A": 2.07, "neighbours_A": {"Cu": [2.53, 2.53, 2.53, 2.53, 2.53, 2.53, 2.53, 2.53, 2.53, 2.53, 2.53, 2.53]}, "next_atom_beyond_those_A": 3.57, "Voronoi_volume_A3": 11.4}, "nearest_atom_to_that_site_now_A": 2.46, "Pt_to_that_A": 2.46, "over_the_lowest_form_eV": {"r²SCAN": 0.01}}, {"form": "C", "Pt": {"height_A": 2.01, "neighbours_A": {"Cu": [2.53, 2.53, 2.54, 2.54, 2.56, 2.56, 2.59, 2.59, 2.59, 2.6, 2.61]}, "next_atom_beyond_those_A": 3.51, "Voronoi_volume_A3": 13.0, "from_the_nearest_Cu_site_A": 0.08, "Bader_charge_e": -0.71}, "emptiest_Cu_site_before_it_was_emptied": {"height_A": 0.0, "neighbours_A": {"Cu": [2.53, 2.53, 2.53, 2.53, 2.53, 2.53, 2.53, 2.53, 2.53, 2.53, 2.53, 2.53]}, "next_atom_beyond_those_A": 3.58, "Voronoi_volume_A3": 11.4}, "nearest_atom_to_that_site_now_A": 2.45, "Pt_to_that_A": 2.45, "over_the_lowest_form_eV": {"r²SCAN": 0.01}}, {"form": "D", "Pt": {"height_A": 0.01, "neighbours_A": {"Cu": [2.57, 2.57, 2.57, 2.57, 2.57, 2.57, 2.58, 2.58, 2.58, 2.58, 2.59, 2.62]}, "next_atom_beyond_those_A": 3.57, "Voronoi_volume_A3": 12.1, "from_the_nearest_Cu_site_A": 0.02, "Bader_charge_e": -0.73}, "emptiest_Cu_site_before_it_was_emptied": {"height_A": 4.13, "neighbours_A": {"Cu": [2.53, 2.53, 2.53, 2.53, 2.53, 2.53, 2.53, 2.53, 2.53, 2.53, 2.53, 2.53]}, "next_atom_beyond_those_A": 3.57, "Voronoi_volume_A3": 11.4}, "nearest_atom_to_that_site_now_A": 2.43, "Pt_to_that_A": 5.05, "over_the_lowest_form_eV": {"r²SCAN": 0.07}}], "lowest_form_over_the_lowest_state_of_Pt_here_eV": {"r²SCAN": 1.12, "PBEsol": 1.23, "RPBE": 0.99}, "main_hops": [{"hop": 1, "between_forms": ["B", "C"], "atoms_that_move_A": [["Pt", 2.39]], "Pt_at_the_top": {"height_A": 1.02, "neighbours_A": {"Cu": [2.43, 2.43, 2.44, 2.44, 2.73, 2.73, 2.73, 2.73]}, "next_atom_beyond_those_A": 3.13, "Voronoi_volume_A3": 15.0, "Bader_charge_e": -0.6}, "top_over_its_two_ends_eV": {"r²SCAN": [1.11, 1.1]}, "top_over_the_lowest_form_eV": {"r²SCAN": 1.12}}], "lowest_route_along_[1-10]": {"hops_in_a_repeat": 6, "repeat_A": {"[1-10]": 1.26, "[11-2]": 2.19}, "highest_hop": 1, "migration_barrier_eV": {"r²SCAN": 1.12, "PBEsol": 1.12, "RPBE": 1.0}}, "lowest_route_along_[11-2]": {"hops_in_a_repeat": 6, "repeat_A": {"[1-10]": 1.26, "[11-2]": 2.19}, "highest_hop": 1, "migration_barrier_eV": {"r²SCAN": 1.12, "PBEsol": 1.12, "RPBE": 1.0}}}, {"defect": "Pt as an interstitial, or on a site beside an interstitial Cu atom", "not_calculated": "The learned potential put this defect's forms, and any routes that it found, over 1 eV above another's."}], "result": {"in the perfect crystal": {"carried_in_r²SCAN_by": "Pt in place of Cu, with one Cu vacancy", "activation_energy_eV": {"r²SCAN": 2.31, "PBEsol": 2.43, "RPBE": 2.05}}, "along [1-10]": {"carried_in_r²SCAN_by": "Pt in place of Cu, with one Cu vacancy", "activation_energy_eV": {"r²SCAN": 2.23, "PBEsol": 2.35, "RPBE": 1.99}}, "along [11-2]": {"carried_in_r²SCAN_by": "Pt in place of Cu, with one Cu vacancy", "activation_energy_eV": {"r²SCAN": 2.23, "PBEsol": 2.35, "RPBE": 1.99}}, "segregation_energy_eV_negative_if_bound": {"r²SCAN": 0.01, "PBEsol": 0.02, "RPBE": 0.01}, "easiest_top_over_the_lowest_state_in_the_perfect_crystal_eV": {"r²SCAN": 2.25, "PBEsol": 2.36, "RPBE": 1.99}, "easiest_direction_less_the_perfect_crystal_eV": {"r²SCAN": -0.08, "PBEsol": -0.08, "RPBE": -0.06}, "agreement": "The methods agree on the sign. In r²SCAN, PBEsol and RPBE the activation energy is lower along the boundary. They span 0.02 eV, or 25% of the largest.", "with_the_segregation_energy_counted": {"about": "That difference plus the segregation energy is the change in the activation energy of the flux of Pt, while it's dilute and in equilibrium with the perfect crystal. A strongly bound one soon fills its sites, and then gains less.", "easiest_direction_less_the_perfect_crystal_eV": {"r²SCAN": -0.06, "PBEsol": -0.06, "RPBE": -0.06}, "agreement": "The methods agree on the sign. In r²SCAN, PBEsol and RPBE that flux has a lower activation energy along the boundary. They span 0.00 eV, or 0% of the largest."}, "log10_rates": {"about": "The common logarithm of (kT/h) exp(−E/kT), per second, with that activation energy as E. The prefactor is assumed, and entropies and correlation are left out, so it may be off by a few powers of ten.", "at_100_C": {"easiest direction": {"r²SCAN": -17.2, "PBEsol": -18.8, "RPBE": -14.0, "spread": 4.8}, "perfect crystal": {"r²SCAN": -18.3, "PBEsol": -19.9, "RPBE": -14.8, "spread": 5.1}}, "at_400_C": {"easiest direction": {"r²SCAN": -3.5, "PBEsol": -4.4, "RPBE": -1.8, "spread": 2.6}, "perfect crystal": {"r²SCAN": -4.1, "PBEsol": -5.0, "RPBE": -2.2, "spread": 2.8}}}}, "structures": {"of": "Pt in place of Cu, with one Cu vacancy, at the boundary, relaxed in r²SCAN", "cell_A": [[7.5851, -4.3793, 0.0], [7.5851, 4.3793, 0.0], [0.0, 0.0, 24.7719]], "boundary_at_z_A": 12.39, "symbols": "Cu Cu Cu Cu Cu Cu Cu Cu Cu Cu Cu Cu Cu Cu Cu Cu Cu Cu Cu Cu Cu Cu Cu Cu Cu Cu Cu Cu Cu Cu Cu Cu Cu Cu Cu Cu Cu Cu Cu Cu Cu Cu Cu Cu Cu Cu Cu Cu Cu Cu Cu Cu Cu Cu Cu Cu Cu Cu Cu Cu Cu Cu Cu Cu Cu Cu Cu Cu Cu Cu Cu Cu Cu Cu Cu Cu Cu Cu Cu Cu Cu Cu Cu Cu Cu Cu Cu Cu Cu Cu Cu Cu Cu Cu Cu Cu Cu Cu Cu Cu Cu Cu Cu Cu Cu Cu Cu Cu Cu Cu Cu Cu Cu Cu Cu Cu Cu Cu Cu Cu Cu Cu Cu Cu Cu Cu Cu Cu Cu Cu Cu Cu Cu Cu Cu Cu Cu Cu Cu Cu Cu Cu Pt", "lowest_form_A": [[1.26, 0.0, 0.0], [3.79, -0.0, 0.0], [5.06, 2.19, 0.0], [5.06, -2.19, 0.0], [6.32, -0.0, 0.0], [7.58, 2.19, 0.0], [7.58, -2.19, 0.0], [8.85, 0.0, 0.0], [10.11, 2.19, 0.0], [10.11, -2.19, 0.0], [11.38, -0.0, 0.0], [13.91, -0.0, 0.0], [1.26, 1.46, 2.07], [2.53, 0.73, 4.13], [1.26, 0.0, 6.19], [1.26, 1.46, 8.24], [2.55, 0.74, 10.3], [2.55, 0.74, 14.48], [1.26, 1.46, 16.53], [1.26, 0.0, 18.58], [2.53, 0.73, 20.64], [1.26, 1.46, 22.71], [3.79, 1.46, 2.07], [5.06, 0.73, 4.13], [3.79, 0.0, 6.2], [3.79, 1.47, 8.26], [5.04, 0.73, 10.34], [5.04, 0.73, 14.43], [3.79, 1.47, 16.52], [3.79, 0.0, 18.58], [5.05, 0.73, 20.64], [3.79, 1.46, 22.7], [5.06, 3.65, 2.07], [6.32, 2.92, 4.13], [5.06, 2.19, 6.2], [5.05, 3.66, 8.26], [6.31, 2.92, 10.32], [5.05, 2.18, 12.39], [6.31, 2.92, 14.46], [5.05, 3.66, 16.52], [5.06, 2.19, 18.58], [6.32, 2.92, 20.64], [5.06, 3.65, 22.7], [5.06, -0.73, 2.07], [6.32, -1.46, 4.13], [5.05, -2.18, 6.2], [5.05, -0.72, 8.27], [6.3, -1.45, 10.32], [5.02, -2.15, 12.39], [6.3, -1.45, 14.45], [5.05, -0.72, 16.5], [5.05, -2.18, 18.58], [6.32, -1.46, 20.64], [5.05, -0.73, 22.7], [6.32, 1.46, 2.07], [7.58, 0.73, 4.13], [6.32, 0.0, 6.2], [6.32, 1.46, 8.26], [7.57, 0.72, 10.32], [6.28, 0.0, 12.39], [7.57, 0.72, 14.45], [6.32, 1.46, 16.51], [6.32, 0.0, 18.57], [7.58, 0.73, 20.64], [6.32, 1.46, 22.7], [7.58, 3.65, 2.07], [8.85, 2.92, 4.13], [7.58, 2.19, 6.19], [7.58, 3.65, 8.24], [8.85, 2.9, 10.29], [7.56, 2.15, 12.39], [8.85, 2.9, 14.49], [7.58, 3.65, 16.53], [7.58, 2.19, 18.58], [8.85, 2.92, 20.64], [7.58, 3.65, 22.71], [7.58, -0.73, 2.07], [8.85, -1.46, 4.13], [7.58, -2.19, 6.19], [7.58, -0.74, 8.26], [8.85, -1.46, 10.32], [7.55, -2.15, 12.39], [8.85, -1.46, 14.46], [7.58, -0.74, 16.52], [7.58, -2.19, 18.59], [8.85, -1.46, 20.65], [7.58, -0.73, 22.7], [8.85, 1.46, 2.07], [10.11, 0.73, 4.13], [8.85, -0.0, 6.19], [8.84, 1.46, 8.25], [10.1, 0.73, 10.32], [8.84, -0.01, 12.39], [10.1, 0.73, 14.46], [8.84, 1.45, 16.52], [8.85, -0.0, 18.58], [10.11, 0.73, 20.64], [8.85, 1.46, 22.7], [10.11, 3.65, 2.07], [11.38, 2.92, 4.13], [10.11, 2.19, 6.19], [10.11, 3.65, 8.25], [11.36, 2.94, 10.35], [10.12, 2.16, 12.39], [11.36, 2.94, 14.43], [10.11, 3.65, 16.52], [10.11, 2.19, 18.58], [11.38, 2.92, 20.64], [10.11, 3.65, 22.7], [10.11, -0.73, 2.07], [11.38, -1.46, 4.13], [10.11, -2.19, 6.19], [10.11, -0.73, 8.26], [11.38, -1.45, 10.32], [10.15, -2.17, 12.39], [11.38, -1.45, 14.46], [10.11, -0.73, 16.52], [10.11, -2.19, 18.58], [11.38, -1.46, 20.64], [10.11, -0.73, 22.7], [11.38, 1.46, 2.07], [12.64, 0.73, 4.13], [11.37, 0.0, 6.2], [11.37, 1.47, 8.26], [12.63, 0.75, 10.32], [11.38, 0.01, 12.39], [12.63, 0.75, 14.46], [11.37, 1.47, 16.51], [11.37, 0.0, 18.58], [12.64, 0.73, 20.64], [11.38, 1.46, 22.71], [13.9, 1.46, 2.07], [15.17, 0.73, 4.13], [13.9, 0.0, 6.19], [13.9, 1.46, 8.25], [15.15, 0.74, 10.28], [13.88, 0.02, 12.39], [15.15, 0.74, 14.49], [13.9, 1.46, 16.52], [13.9, 0.0, 18.59], [15.17, 0.73, 20.65], [13.9, 1.46, 22.7], [1.3, 0.01, 12.39]], "top_of_the_easiest_route_A": [[1.26, 0.0, 0.0], [3.79, 0.0, 0.0], [5.06, 2.19, 0.0], [5.06, -2.19, 0.0], [6.32, 0.0, 0.0], [7.58, 2.19, 0.0], [7.58, -2.19, 0.0], [8.85, 0.0, 0.0], [10.11, 2.19, 0.0], [10.11, -2.19, 0.0], [11.38, 0.0, 0.0], [13.91, 0.0, 0.0], [1.25, 1.45, 2.07], [2.5, 0.71, 4.14], [1.21, -0.02, 6.2], [1.21, 1.41, 8.28], [2.57, 0.77, 14.39], [1.32, 1.5, 16.5], [1.3, 0.03, 18.57], [2.55, 0.75, 20.64], [1.28, 1.47, 22.7], [3.78, 1.45, 2.07], [5.02, 0.71, 4.14], [3.74, -0.02, 6.22], [3.71, 1.42, 8.31], [4.99, 0.72, 10.35], [4.02, 0.02, 12.5], [5.14, 0.78, 14.51], [3.83, 1.49, 16.52], [3.83, 0.02, 18.58], [5.08, 0.75, 20.65], [3.8, 1.47, 22.71], [5.04, 3.64, 2.07], [6.28, 2.9, 4.12], [5.0, 2.16, 6.21], [4.97, 3.62, 8.27], [6.24, 2.89, 10.31], [5.12, 2.25, 12.42], [6.39, 2.97, 14.46], [5.11, 3.69, 16.54], [5.09, 2.22, 18.59], [6.34, 2.94, 20.64], [5.07, 3.66, 22.7], [5.04, -0.74, 2.07], [6.29, -1.48, 4.13], [5.0, -2.2, 6.18], [4.99, -0.75, 8.27], [6.26, -1.47, 10.31], [5.12, -2.16, 12.38], [6.38, -1.42, 14.44], [5.11, -0.7, 16.53], [5.1, -2.16, 18.58], [6.35, -1.44, 20.64], [5.07, -0.72, 22.7], [6.3, 1.45, 2.07], [7.55, 0.71, 4.12], [6.27, -0.03, 6.2], [6.25, 1.42, 8.27], [7.53, 0.66, 10.3], [6.43, 0.03, 12.4], [7.65, 0.8, 14.46], [6.37, 1.5, 16.54], [6.36, 0.03, 18.59], [7.61, 0.75, 20.64], [6.33, 1.47, 22.71], [7.56, 3.64, 2.07], [8.81, 2.9, 4.13], [7.52, 2.16, 6.18], [7.5, 3.61, 8.21], [8.72, 2.77, 10.2], [7.64, 2.27, 12.37], [8.9, 2.98, 14.43], [7.64, 3.69, 16.51], [7.63, 2.22, 18.58], [8.88, 2.94, 20.64], [7.6, 3.66, 22.7], [7.57, -0.74, 2.07], [8.82, -1.48, 4.13], [7.54, -2.22, 6.19], [7.54, -0.79, 8.25], [8.84, -1.55, 10.34], [7.68, -2.21, 12.37], [8.89, -1.4, 14.48], [7.63, -0.68, 16.52], [7.63, -2.16, 18.57], [8.87, -1.44, 20.64], [7.6, -0.72, 22.7], [8.83, 1.45, 2.06], [10.08, 0.72, 4.13], [8.8, -0.04, 6.18], [8.77, 1.4, 8.2], [10.06, 0.7, 10.31], [8.89, 0.07, 12.39], [10.17, 0.78, 14.44], [8.9, 1.5, 16.51], [8.88, 0.04, 18.58], [10.14, 0.75, 20.64], [8.86, 1.47, 22.7], [10.09, 3.64, 2.07], [11.34, 2.91, 4.13], [10.06, 2.18, 6.19], [10.04, 3.64, 8.28], [11.28, 2.98, 10.34], [10.12, 2.31, 12.37], [11.43, 2.94, 14.47], [10.16, 3.69, 16.5], [10.15, 2.22, 18.57], [11.4, 2.94, 20.64], [10.12, 3.66, 22.7], [10.1, -0.74, 2.07], [11.34, -1.48, 4.14], [10.06, -2.22, 6.22], [10.06, -0.77, 8.27], [11.32, -1.5, 10.35], [10.23, -1.98, 12.5], [11.45, -1.4, 14.51], [10.16, -0.69, 16.53], [10.15, -2.16, 18.58], [11.4, -1.44, 20.65], [10.12, -0.72, 22.7], [11.36, 1.45, 2.07], [12.6, 0.72, 4.12], [11.32, -0.01, 6.2], [11.29, 1.46, 8.25], [12.54, 0.74, 10.3], [11.44, 0.11, 12.4], [12.72, 0.77, 14.46], [11.43, 1.49, 16.52], [11.41, 0.03, 18.59], [12.67, 0.75, 20.64], [11.39, 1.47, 22.7], [13.89, 1.45, 2.06], [15.14, 0.71, 4.13], [13.84, -0.03, 6.18], [13.8, 1.44, 8.2], [14.96, 0.71, 10.2], [13.98, 0.04, 12.36], [15.24, 0.76, 14.42], [13.96, 1.5, 16.51], [13.95, 0.03, 18.58], [15.2, 0.75, 20.64], [13.92, 1.47, 22.7], [1.9, 0.38, 11.36]]}, "run_times": ["search for forms and paths on the learned potential PET-MAD, 12 runs (107 to 144 atoms): 2 to 2,982 s each on 8 vCPUs (AMD EPYC, Intel Xeon).", "search for forms and paths on the learned potential PET-MAD, 2 runs (143 to 145 atoms): 287 to 5,584 s each on 16 vCPUs (AMD EPYC, Intel Xeon).", "force constants on the learned potential PET-MAD, from which DFT's optimiser starts, 10 runs (143 to 144 atoms): 42 to 217 s each on 8 vCPUs (AMD EPYC, Intel Xeon).", "r²SCAN relaxations of forms, paths and saddles in the DFT code, 11 runs (143 to 144 atoms): 11 to 68 s each on one H100.", "r²SCAN single point, with a search for lower electronic states, in the DFT code, 8 runs (107 to 144 atoms): 39 to 57 s each on one H100.", "PBEsol stresses of the perfect crystal, for its lattice, in the DFT code (1 atoms): 4 s on 16 vCPUs (AMD EPYC).", "PBEsol single point, with a search for lower electronic states, in the DFT code, 4 runs (143 to 144 atoms): 23 to 30 s each on one H100.", "RPBE stresses of the perfect crystal, for its lattice, in the DFT code (1 atoms): 5 s on 16 vCPUs (AMD EPYC).", "RPBE single point, with a search for lower electronic states, in the DFT code, 4 runs (143 to 144 atoms): 24 to 25 s each on one H100.", "PBEsol single point, with a search for lower electronic states, in the DFT code (144 atoms): 567 s on 16 vCPUs (AMD EPYC).", "RPBE single point, with a search for lower electronic states, in the DFT code (144 atoms): 441 s on 16 vCPUs (AMD EPYC).", "r²SCAN relaxations of forms, paths and saddles in the DFT code, 5 runs (107 to 108 atoms): 141 to 454 s each on 8 vCPUs (AMD EPYC).", "r²SCAN single point, with a search for lower electronic states, in the DFT code, 5 runs (107 to 108 atoms): 41 to 53 s each on one H200.", "PBEsol single point, with a search for lower electronic states, in the DFT code, 5 runs (107 to 108 atoms): 311 to 444 s each on 8 vCPUs (AMD EPYC).", "RPBE single point, with a search for lower electronic states, in the DFT code, 5 runs (107 to 108 atoms): 333 to 467 s each on 8 vCPUs (AMD EPYC).", "r²SCAN single point, with a search for lower electronic states, in the DFT code (108 atoms): 474 s on 16 vCPUs (AMD EPYC)."]}